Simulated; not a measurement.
{"subject": "Segregation of Cd to the (10-12)[1-210] symmetric tilt boundary of Ti (hcp)", "series": ["Guests at the (10-12)[1-210] symmetric tilt boundary of Ti (hcp), in which the guest changes", "Cd at the grain boundaries of Ti (hcp), in which the boundary changes", "Cd at the (10-12)[1-210] symmetric tilt boundary of hcp metals, in which the host changes"], "method": "Plane-wave PAW r²SCAN, at a cutoff of 390 eV, with no spin–orbit coupling, zero-point energy or entropy. The periodic cell has 128 sites and one guest for every 0.81 nm² of the boundary, 9.0 Å from its images. Its size is fixed, and its second boundary, whose atoms are held, is 13.7 Å away. The learned potential PET-MAD proposed forms at the boundary from 21 starts. r²SCAN relaxed 6 of those forms, mostly the likeliest to be lowest. The perfect crystal, in a cell of 96 sites, was searched likewise. The starts had the guest both on sites and in holes, and an atom that it replaces goes to the perfect crystal. A guest beside a vacancy wasn't tried, and a large one may lie lower there. Relaxations ran to 0.015 eV/Å, looser than the program's default, on 4 k-points with a Gaussian smearing of 0.25 eV. Each energy is a single point on 24 k-points, at a smearing of 0.15 eV, with a search for lower electronic states, extrapolated to no smearing. In those the program solves a few k-points and interpolates to the rest, which isn't its default, and the search's trials take a coarser mesh. The other cells' meshes are about as dense. The other methods are such single points on r²SCAN's lowest structures, scaled to their own volume of Ti: PBEsol (330 eV, lengths × 0.9884) and RPBE (330 eV, lengths × 1.0113). Neighbours are an element's atoms up to 1.25 times as far as its nearest. A Bader charge is left out where the program warned that the basins are ill-defined. A segregation energy is a form's energy less that of the guest's lowest form in the perfect crystal, so a negative one means that the boundary binds it. Whether the guest would dissolve or precipitate isn't tested.", "known_errors": "In our tests on 14 cases in metals, twice the area moved the lowest segregation energy by 0.04 eV on average (6% of the mean size, and at most 0.20 eV), and the change in the work of separation by 0.05 eV on average (5% of the mean size, and at most 0.39 eV). Harder searches on other potentials found a form over 0.05 eV lower, in the bulk or at the boundary, in none of 40 random cases, and on the faces in 1 of 40.", "lab_check": "This sort missed its lab check, of segregation energies in metals. Differences between guests' enthalpies in one metal were off by 0.43 eV, or 139% of their measured size. The median of three of our higher-energy boundaries stood for a polycrystal. Ours is the lowest site's energy at 0 K, while a measurement is made hot, and averages over many sites.", "clean_boundary": {"method": "r²SCAN", "crystal": "hcp", "disorientation_deg": 84.76, "energy_J_m2": 0.379, "excess_volume_A": -0.05, "work_of_separation_J_m2": 3.67, "roomiest_hole_radius_A": 2.04, "roomiest_hole_radius_in_the_bulk_A": 2.05, "repeat_in_coincidence_cells": 1, "found_by": "A search of 16,466 trials on interatomic potentials, ranked by the learned PET-MAD, varied the grains' slide, the boundary's number of atoms and its repeat, at the crystal's composition. r²SCAN relaxed the lowest candidates, and this is the lowest of those that ended soundly, or the simplest that ties with it."}, "doubts": ["Some of these results are doubtful; see the notes after them."], "in_the_perfect_crystal": [{"form": "in place of Ti", "r²SCAN": {"site_without_the_guest": {"neighbours": "12 Ti at a mean 2.91 Å", "Voronoi_volume_A3": 17.3}, "guest_to_neighbours_A": {"Ti": [2.91, 2.91, 2.91, 2.91, 2.91, 2.91, 2.96, 2.96, 2.96, 2.96, 2.96, 2.96]}, "guest_Voronoi_volume_A3": 17.8, "largest_move_of_the_host_A": 0.05, "guest_Hirshfeld_moment_muB": 0.0}, "PBEsol": {"guest_Hirshfeld_moment_muB": 0.0}, "RPBE": {"guest_Hirshfeld_moment_muB": 0.0}}], "at_the_boundary": [{"form": "in place of Ti, 1.4 Å from the plane", "such_places_per_nm2": 9.9, "r²SCAN": {"site_without_the_guest": {"neighbours": "12 Ti at a mean 2.90 Å", "Voronoi_volume_A3": 17.2}, "guest_to_neighbours_A": {"Ti": [2.85, 2.85, 2.89, 2.89, 2.91, 2.95, 2.95, 2.98, 2.98, 3.0, 3.0, 3.26]}, "guest_Voronoi_volume_A3": 18.1, "largest_move_of_the_host_A": 0.15, "guest_Hirshfeld_moment_muB": 0.0, "segregation_energy_eV": -0.14}, "PBEsol": {"guest_Hirshfeld_moment_muB": 0.0}, "RPBE": {"guest_Hirshfeld_moment_muB": 0.0}}, {"form": "in place of Ti, 3.2 Å from the plane", "such_places_per_nm2": 9.9, "r²SCAN": {"site_without_the_guest": {"neighbours": "12 Ti at a mean 2.90 Å", "Voronoi_volume_A3": 17.0}, "guest_to_neighbours_A": {"Ti": [2.84, 2.84, 2.86, 2.86, 2.91, 2.91, 2.94, 2.95, 2.95, 2.98, 2.98, 3.18]}, "guest_Voronoi_volume_A3": 17.7, "largest_move_of_the_host_A": 0.09, "guest_Hirshfeld_moment_muB": 0.0, "segregation_energy_eV": -0.13}}, {"form": "in place of Ti, 2.0 Å from the plane", "such_places_per_nm2": 9.9, "r²SCAN": {"site_without_the_guest": {"neighbours": "12 Ti at a mean 2.91 Å", "Voronoi_volume_A3": 17.2}, "guest_to_neighbours_A": {"Ti": [2.81, 2.81, 2.88, 2.88, 2.91, 2.99, 2.99, 2.99, 2.99, 3.0, 3.0, 3.27]}, "guest_Voronoi_volume_A3": 18.1, "largest_move_of_the_host_A": 0.13, "guest_Hirshfeld_moment_muB": 0.0, "segregation_energy_eV": -0.11}}, {"form": "in place of Ti, on the plane (the roomiest site)", "such_places_per_nm2": 4.95, "r²SCAN": {"site_without_the_guest": {"neighbours": "13 Ti at a mean 2.99 Å", "Voronoi_volume_A3": 18.1}, "guest_to_neighbours_A": {"Ti": [2.86, 2.95, 2.95, 2.96, 2.96, 2.96, 2.96, 3.06, 3.06, 3.06, 3.07, 3.21, 3.21]}, "guest_Voronoi_volume_A3": 18.8, "largest_move_of_the_host_A": 0.08, "guest_Hirshfeld_moment_muB": 0.01, "segregation_energy_eV": -0.1}}, {"form": "in place of Ti, on the plane (the tightest site)", "such_places_per_nm2": 4.95, "r²SCAN": {"site_without_the_guest": {"neighbours": "11 Ti at a mean 2.82 Å", "Voronoi_volume_A3": 16.3}, "guest_to_neighbours_A": {"Ti": [2.81, 2.81, 2.81, 2.81, 2.84, 2.84, 2.84, 2.84, 2.94, 3.02, 3.02]}, "guest_Voronoi_volume_A3": 17.2, "largest_move_of_the_host_A": 0.1, "guest_Hirshfeld_moment_muB": 0.01, "segregation_energy_eV": -0.08}}, {"form": "in place of Ti, 3.6 Å from the plane", "such_places_per_nm2": 9.9, "r²SCAN": {"site_without_the_guest": {"neighbours": "12 Ti at a mean 2.91 Å", "Voronoi_volume_A3": 17.5}, "guest_to_neighbours_A": {"Ti": [2.92, 2.92, 2.92, 2.92, 2.93, 2.94, 2.94, 2.97, 2.97, 2.98, 2.98, 3.02, 3.63]}, "guest_Voronoi_volume_A3": 18.1, "largest_move_of_the_host_A": 0.13, "guest_Hirshfeld_moment_muB": 0.01, "segregation_energy_eV": -0.02}}], "lowest_form": {"segregation_energy_eV": {"r²SCAN": -0.14, "PBEsol": -0.13, "RPBE": -0.13}, "agreement": "The methods agree on the sign. In r²SCAN, PBEsol and RPBE the boundary binds the guest. They span 0.01 eV, or 7% of the largest."}, "cohesion": {"method": "The cell is parted at the weakest cut that was found for the clean boundary (others may be as weak) by 13 Å of vacuum, with a dipole correction, and relaxed. The change in the work of separation is the guest's energy on the faces less that in its lowest form at the boundary (Rice and Wang's measure), so a positive one strengthens it and a negative one embrittles it. This is ideal brittle parting, with no plasticity, and it matters only as far as the guest gathers there. r²SCAN relaxed 3 of the potential's forms on the faces.", "lab_check": "This sort passed its lab check, of the sign of a guest's effect on cohesion in metals. Most of those measurements are loose, and the size of the change is unchecked.", "doubts": ["Some of these results are doubtful; see the notes after them."], "with_the_guest_in_its_lowest_form_on_or_just_under_either_face": {"form": "in place of Ti, 0.2 Å beyond the outermost plane of a face", "r²SCAN": {"site_without_the_guest": {"neighbours": "7 Ti at a mean 2.86 Å"}, "guest_to_neighbours_A": {"Ti": [2.91, 2.92, 2.93, 2.94, 3.01, 3.01, 3.12]}, "largest_move_of_the_host_A": 0.12, "guest_Hirshfeld_moment_muB": 0.08, "change_in_work_function_eV": -0.06, "segregation_energy_eV": -0.91}, "PBEsol": {"guest_Hirshfeld_moment_muB": 0.03}, "RPBE": {"guest_Hirshfeld_moment_muB": 0.06}, "change_in_work_of_separation_eV_per_guest": {"r²SCAN": -0.77, "PBEsol": -0.79, "RPBE": -0.9}, "at_this_coverage": {"r²SCAN": {"J_m2": -0.15, "percent_of_the_clean_work": -4.2}}, "agreement": "The methods agree on the sign. In r²SCAN, PBEsol and RPBE it lowers the work of separation of the boundary. They span 0.13 eV, or 14% of the largest."}, "with_the_guest_left_where_that_cut_finds_it": "the same form", "notes_on_the_results": {"doubts": ["In r²SCAN, PBEsol and RPBE, on the faces, the cell without the guest is magnetic, which may be an artefact."]}}, "structure": {"about": "The lowest form at the boundary, relaxed in r²SCAN, in Å, from the guest outwards. The boundary is normal to z.", "cell": [[5.871, 6.883, 0.0], [-5.871, 6.883, 0.0], [0.0, 0.0, 27.309]], "atoms": "Cd 0.00 0.00 0.00; Ti -1.45 -1.60 -1.86; Ti 1.45 -1.60 -1.86; Ti 1.57 1.97 1.42; Ti -1.57 1.97 1.42; Ti 0.00 0.11 2.91; Ti -1.49 1.25 -2.22; Ti 1.49 1.24 -2.22; Ti 1.52 -2.05 1.53; Ti -1.52 -2.05 1.53; Ti 3.00 0.02 0.04; Ti -3.00 0.02 0.04; Ti 0.00 3.21 -0.56; Ti 0.00 -3.66 -0.58; Ti 0.00 -0.59 -4.05; Ti 2.98 0.07 2.89; Ti -2.98 0.06 2.89; Ti 2.95 3.23 -0.62; Ti -2.95 3.24 -0.62; Ti 0.00 3.06 3.39; Ti 0.00 3.36 -3.36; Ti 0.00 -3.50 -3.40; Ti 4.39 -1.58 -1.76; Ti -4.40 -1.59 -1.76; Ti 2.95 -0.58 -4.01; Ti -2.95 -0.58 -4.01; Ti -4.40 1.24 -2.18; Ti 4.40 1.24 -2.18; Ti 0.00 -3.72 3.44; Ti 1.46 -1.61 4.62; Ti -1.46 -1.61 4.62; Ti -1.47 4.81 1.45; Ti 1.47 4.81 1.45; Ti 1.49 -4.88 1.40; Ti -1.49 -4.88 1.40; Ti -1.47 1.21 5.08; Ti 1.47 1.21 5.08; Ti 2.96 3.15 3.48; Ti -2.96 3.15 3.48; Ti 1.46 1.59 -5.16; Ti -1.46 1.59 -5.16; Ti -2.93 3.38 -3.43; Ti 2.93 3.38 -3.43; Ti -1.47 -2.50 -5.67; Ti 1.47 -2.50 -5.67; Ti 4.43 -1.65 4.60; Ti -4.43 -1.65 4.60; Ti 4.41 1.19 5.08; Ti -4.41 1.19 5.08; Ti 0.00 -0.34 -6.84; Ti 0.00 -0.64 6.84; Ti 0.00 -6.88 0.02; Ti 4.41 1.56 -5.14; Ti -4.41 1.56 -5.14; Ti 0.00 3.37 6.26; Ti 0.00 -3.53 6.25; Ti -1.46 4.39 -5.67; Ti 1.46 4.39 -5.67; Ti 0.00 -6.84 2.84; Ti -2.93 -0.34 -6.83; Ti 2.93 -0.34 -6.83; Ti 0.00 6.29 -3.97; Ti 2.94 -0.63 6.84; Ti -2.95 -0.63 6.84; Ti -2.94 3.36 6.29; Ti 2.94 3.36 6.29; Ti 0.00 2.56 -7.42; Ti 1.46 1.53 8.01; Ti -1.46 1.53 8.01; Ti 2.94 2.57 -7.40; Ti -2.94 2.57 -7.40; Ti 0.00 -4.32 -7.40; Ti -1.47 -2.16 -8.61; Ti 1.47 -2.16 -8.61; Ti -1.46 -2.52 8.53; Ti 1.46 -2.52 8.53; Ti -1.47 0.65 -9.06; Ti 1.47 0.65 -9.06; Ti 4.41 1.53 8.00; Ti -4.41 1.53 8.00; Ti 0.00 6.24 6.85; Ti 0.00 6.55 -6.81; Ti 0.00 -0.37 9.68; Ti -1.46 4.35 8.53; Ti 1.46 4.35 8.53; Ti 1.47 4.72 -8.61; Ti -1.47 4.72 -8.61; Ti -4.40 0.65 -9.05; Ti 4.41 0.65 -9.05; Ti -2.94 -0.37 9.68; Ti 2.94 -0.37 9.68; Ti 0.00 2.54 10.26; Ti 0.00 2.76 -10.21; Ti 0.00 -1.00 -10.82; Ti 2.93 2.54 10.25; Ti -2.93 2.54 10.25; Ti -2.94 2.75 -10.21; Ti 2.94 2.75 -10.21; Ti 0.00 -4.13 -10.21; Ti 0.00 -4.34 10.26; Ti -2.94 -1.00 -10.82; Ti 2.94 -1.00 -10.82; Ti 0.00 6.51 9.68; Ti -1.47 -2.19 11.47; Ti 1.47 -2.19 11.47; Ti -1.47 0.63 11.90; Ti 1.47 0.63 11.90; Ti 0.00 5.88 -10.82; Ti 1.47 1.10 -12.23; Ti -1.47 1.10 -12.23; Ti 1.47 4.70 11.47; Ti -1.47 4.70 11.47; Ti 1.47 -2.96 -12.23; Ti -1.47 -2.96 -12.23; Ti -4.40 0.63 11.90; Ti 4.40 0.64 11.90; Ti 1.47 3.92 -12.23; Ti -1.47 3.92 -12.23; Ti -4.40 1.10 -12.23; Ti 4.40 1.10 -12.23; Ti 0.00 2.74 13.06; Ti -2.93 2.74 13.06; Ti 2.93 2.74 13.06; Ti 0.00 -1.00 -13.64; Ti 0.00 -4.14 13.06; Ti -2.94 -1.00 -13.64; Ti 2.94 -1.00 -13.64; Ti 0.00 5.88 -13.64"}, "notes_on_the_results": {"doubts": ["In r²SCAN, at the boundary, the cell without the guest is magnetic, which may be an artefact."]}, "run_times": ["relaxations with the learned potential PET-MAD, which propose the guest's sites, 3 runs (96 to 128 atoms): 128 to 315 s each on 16 vCPUs (AMD EPYC).", "r²SCAN relaxation, 12 runs (96 to 128 atoms): 111 to 434 s each on 8 vCPUs (AMD EPYC).", "r²SCAN single point, with a search for lower electronic states, in the DFT code, 2 runs (96 atoms): 746 to 1,236 s each on 8 vCPUs (AMD EPYC).", "PBEsol stresses of the perfect crystal, for its lattice, in the DFT code (2 atoms): 13 s on 16 vCPUs (AMD EPYC).", "PBEsol single point, with a search for lower electronic states, in the DFT code, 2 runs (96 atoms): 437 to 483 s each on 8 vCPUs (AMD EPYC).", "RPBE stresses of the perfect crystal, for its lattice, in the DFT code (2 atoms): 15 s on 16 vCPUs (AMD EPYC).", "RPBE single point, with a search for lower electronic states, in the DFT code, 2 runs (96 atoms): 410 to 412 s each on 8 vCPUs (AMD EPYC).", "r²SCAN single point, with a search for lower electronic states, in the DFT code, 4 runs (128 atoms): 110 to 258 s each on one H200.", "r²SCAN single point, with a search for lower electronic states, in the DFT code, 5 runs (128 atoms): 76 to 206 s each on one H100.", "PBEsol single point, with a search for lower electronic states, in the DFT code, 2 runs (128 atoms): 27 to 30 s each on one H200.", "PBEsol single point, with a search for lower electronic states, in the DFT code, 2 runs (128 atoms): 25 to 31 s each on one H100.", "RPBE single point, with a search for lower electronic states, in the DFT code, 3 runs (128 atoms): 29 to 31 s each on one H100.", "r²SCAN relaxation, in which at least one calculation stopped for want of memory, 3 runs: 437 to 539 s each on 8 vCPUs (AMD EPYC).", "r²SCAN relaxation, 5 runs (128 to 129 atoms): 43 to 70 s each on one H200.", "RPBE single point, with a search for lower electronic states, in the DFT code (128 atoms): 28 s on one H200."]}